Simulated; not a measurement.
{"material": "I4₁/amd Mg₂NF(001) on Pa-3 RuTe₂(100)", "family": "junctions of semiconductors and insulators", "design": {"substrate": "RuTe2", "film": "Mg2NF", "fit": 1}, "method": "One abrupt interface between two stoichiometric slabs in vacuum, at 0 K, with the film strained to the substrate. Indices are on the axes of each space group's standard setting. Each crystal was relaxed beforehand in r²SCAN+rVV10 in VASP. The learned potential PET-MAD ranked its faces and endings, and with D3 chose the arrangement, and but for magnetic metals and some other magnets set the film's thinning and inner displacements and each slab's far face, which DFT holds as they are. r²SCAN+rVV10 in our DFT code (PAW, 480 eV, dipole correction) relaxed up to 6 Å on each side of the interface, and the same atoms of each slab alone, for up to three pairs of endings. The values are those of the pair with the highest work of separation less the cost of its two cuts, which is the potential's less what the bare slabs gain in DFT. Band edges are those of the unstrained bulk crystals in HSE06, plus any spin–orbit shift from r²SCAN in VASP, lined up by the atoms' potentials in each slab's middle, and followed to the interface along any field there.", "check_against_measurements": {"summary": "The valence offsets were compared with published measurements on 103 pairs, whatever face was measured, and the conduction offsets on 40, many of them derived from measured gaps. They were 0.91 and 0.93 eV off (root mean square). Half of the valence offsets were within 0.38 eV, but 19 missed by over 1 eV, and the worst by 3.9 eV. Sorted afterwards, those with a face that is said to be made neutral by a partly filled plane, or with a warning of a field, did no better than predicting no change, and those with a gap of over 6 eV were about 1.2 eV off. The work and the dipole are unchecked. About a fifth of the library was added after this comparison: most of its magnets, ordered alloys and semimetals, every crystal of over 24 atoms, and those with Pr, Nd or a noble gas.", "properties": {"valence offset": {"bar": "missed, with a mean error in a change of 0.92 eV, against a bar of 0.35 and 1.76 for predicting no change", "least_change_taken_as_resolved": "0.95 eV"}, "conduction offset": {"bar": "missed, with a mean error in a change of 0.70 eV, against a bar of 0.35 and 1.42 for predicting no change", "least_change_taken_as_resolved": "0.95 eV"}}}, "known_limit": "Our DFT code often warns that a k-mesh, which is shifted off Γ, lacks the crystal's symmetry. For 107 bulk crystals with that warning, the HSE06 gaps were within 0.1 eV of VASP's. Its effect on the slabs is untested.", "warnings": ["Nothing tests how far the two crystals would react in time, or whether this interface could be grown. Other faces, endings or oxygen contents can give very different values."], "caution": "Some of these results are doubtful; see the notes after them.", "substrate": {"formula": "RuTe2", "space_group": "Pa-3", "lattice_lengths_A": [6.417, 6.417, 6.417], "face": "(100)", "cells_in_the_ending": 1, "outer_planes_before_relaxing": "Te₂, Ru₂ at 0.8 Å, Te₂ at 1.6 Å", "on_the_relaxed_bare_face": "each element's outermost atom lies at a depth of 0.0 Å for Te and 0.9 Å for Ru", "hse06_gap_eV": 0.7, "r2scan_rvv10_gap_without_spin_orbit_coupling_eV": 0.26, "spin_orbit_coupling_included": true, "bare_ionisation_energy_eV": 5.64, "bare_electron_affinity_eV": 4.94}, "film": {"formula": "Mg2NF", "space_group": "I4_1/amd", "lattice_lengths_A": [4.156, 4.156, 9.986], "face": "(001)", "cells_in_the_ending": 1, "outer_planes_before_relaxing": "Mg, NF at 0.4 Å, Mg at 0.7 Å, Mg at 2.5 Å", "on_the_relaxed_bare_face": "each element's outermost atom lies at a depth of 0.0 Å for F, 0.0 Å for Mg and 0.5 Å for N", "note": "The lattice lengths are the unstrained crystal's, and the bare levels the strained film's.", "hse06_gap_eV": 3.67, "r2scan_rvv10_gap_without_spin_orbit_coupling_eV": 2.93, "spin_orbit_coupling_included": false, "bare_ionisation_energy_eV": 4.55, "bare_electron_affinity_eV": 0.88}, "fit": "5 cells of Mg₂NF(001) on 2 of RuTe₂(100), with [2-10] along [011], in 82.4 Å² and 244 atoms; the film is strained by −2.4% and −2.4% in the plane and +2.2% along its normal", "values": {"valence_offset_eV": 0.18, "conduction_offset_eV": 3.15, "work_of_separation_J_per_m2": 0.43, "shortest_distance_across_A": 3.01, "interface_dipole_eV": -0.91, "alignment": "staggered (type II), with the lower conduction edge in RuTe₂ and the higher valence edge in Mg₂NF"}, "standard_errors": {"valence_offset_eV": 0.2, "conduction_offset_eV": 0.2, "interface_dipole_eV": 0.2}, "definitions": {"valence_offset_eV": "The film's valence edge less the substrate's.", "conduction_offset_eV": "The film's conduction edge less the substrate's.", "work_of_separation_J_per_m2": "The energy to part the interface into two relaxed slabs, with the film still strained.", "shortest_distance_across_A": "The shortest distance between an atom of the substrate and one of the film.", "interface_dipole_eV": "How far joining raises the film's levels against the substrate's, from where a common vacuum level puts them.", "standard_errors": "Rough allowances for tied endings, a field in a slab, charge in r²SCAN's bands or a semimetal's gap on the k-mesh. They aren't statistical, and leave out the method's own error."}, "search": ["the learned potential PET-MAD, with D3's dispersion, relaxed 32 placings, and has a work of separation of 0.60 J/m² for this one", "RuTe₂ ends, before relaxing and in one cell of its face, in Te₂, Ru₂ at 0.8 Å, Te₂ at 1.6 Å", "Mg₂NF ends, before relaxing and in one cell of its face, in Mg, NF at 0.4 Å, Mg at 0.7 Å, Mg at 2.5 Å"], "other_endings": [], "bonding": "shortest distance across 3.01 Å (Mg–Te, the film's atom first); contacts within 1.17 times their covalent radii and 0.7 Å of both atoms' shortest: Mg–Te 3.6 per nm² at 3.01–3.06 Å", "structure": {"cell_A": [[6.417, 6.417, 0.0], [-6.417, 6.417, 0.0], [0.0, 0.0, 56.0]], "symbols": "Te Te Ru Ru Te Te Te Te Ru Ru Te Te Te Te Ru Ru Te Te Te Te Ru Ru Te Te Te Te Ru Ru Te Te Te Te Ru Ru Te Te Te Te Ru Ru Te Te Te Te Ru Ru Te Te Te Te Ru Ru Te Te Te Te Ru Ru Te Te Te Te Ru Ru Te Te Te Te Ru Ru Te Te Te Te Ru Ru Te Te Te Te Ru Ru Te Te Mg N F Mg Mg N F Mg Mg N F Mg Mg N F Mg Mg N F Mg Mg N F Mg Mg N F Mg Mg N F Mg Mg N F Mg Mg N F Mg Mg N F Mg Mg N F Mg Mg N F Mg Mg N F Mg Mg N F Mg Mg N F Mg Mg N F Mg Mg N F Mg Mg N F Mg Mg N F Mg Mg N F Mg Mg N F Mg Mg N F Mg Mg N F Mg Mg N F Mg Mg N F Mg Mg N F Mg Mg N F Mg Mg N F Mg Mg N F Mg Mg N F Mg Mg N F Mg Mg N F Mg Mg N F Mg Mg N F Mg Mg N F Mg Mg N F Mg Mg N F Mg Mg N F Mg Mg N F Mg", "substrate_atoms": 84, "positions_from_the_learned_potential_A": [[4.05, 5.57, 6.94], [-0.86, 8.78, 6.94], [6.34, 6.48, 7.91], [-3.14, 9.69, 7.91], [-4.03, 7.26, 8.49], [0.81, 4.05, 8.49], [4.04, 4.05, 10.18], [-0.83, 7.26, 10.18], [-0.01, 3.21, 10.97], [-3.2, 6.41, 10.97], [2.39, 2.39, 11.78], [0.81, 5.6, 11.78], [4.02, 5.6, 13.36], [-0.81, 8.81, 13.36], [0.0, 0.0, 14.18], [3.21, 3.21, 14.18], [-4.02, 7.23, 14.99], [0.81, 4.02, 14.99], [4.02, 4.02, 16.57], [-0.81, 7.23, 16.57], [0.0, 3.21, 17.38], [-3.21, 6.42, 17.38], [2.39, 2.39, 18.2], [0.81, 5.6, 18.2], [4.02, 5.6, 19.78], [-0.81, 8.81, 19.78], [0.0, 0.0, 20.59], [3.21, 3.21, 20.59], [-4.02, 7.23, 21.41], [0.81, 4.02, 21.41], [4.03, 4.04, 22.98], [-0.83, 7.24, 22.98], [0.0, 3.21, 23.81], [-3.22, 6.42, 23.8], [2.38, 2.38, 24.57], [0.82, 5.6, 24.59], [4.04, 5.57, 26.27], [-0.82, 8.76, 26.22], [-6.35, 6.36, 26.9], [-3.25, 9.57, 26.84], [-4.02, 7.28, 27.8], [0.88, 4.05, 27.77], [-2.36, 5.57, 6.94], [-0.86, 2.36, 6.94], [-0.08, 6.48, 7.91], [-3.14, 3.27, 7.91], [2.39, 7.26, 8.49], [0.81, 10.47, 8.49], [-2.38, 4.05, 10.18], [-0.83, 0.84, 10.18], [-0.01, 9.62, 10.97], [3.21, 6.41, 10.97], [2.39, 8.81, 11.78], [-5.6, 5.6, 11.78], [-2.39, 5.6, 13.36], [-0.81, 2.39, 13.36], [0.0, 6.42, 14.18], [3.21, 9.63, 14.18], [2.39, 7.23, 14.99], [0.81, 10.44, 14.99], [-2.39, 4.02, 16.57], [5.6, 7.23, 16.57], [0.0, 9.63, 17.38], [3.21, 6.42, 17.38], [2.39, 8.81, 18.2], [-5.6, 5.6, 18.2], [-2.39, 5.6, 19.78], [-0.81, 2.39, 19.78], [0.0, 6.42, 20.59], [3.21, 9.63, 20.59], [2.39, 7.23, 21.41], [0.81, 10.44, 21.41], [-2.39, 4.04, 22.98], [-0.82, 0.83, 22.99], [0.01, 9.63, 23.8], [3.2, 6.43, 23.81], [2.38, 8.82, 24.6], [-5.59, 5.59, 24.6], [-2.39, 5.56, 26.25], [-0.83, 2.36, 26.26], [0.05, 6.36, 26.88], [3.15, 9.59, 26.9], [2.34, 7.29, 27.74], [0.82, 10.47, 27.84], [-0.43, 7.12, 49.01], [1.5, 6.49, 48.56], [-1.07, 5.2, 49.06], [-1.71, 9.69, 48.31], [1.5, 6.48, 46.46], [0.86, 4.56, 46.06], [-0.42, 7.13, 45.96], [0.22, 9.05, 45.63], [0.86, 4.56, 43.9], [-1.06, 5.2, 43.5], [1.5, 6.48, 43.5], [-0.42, 7.13, 43.1], [-1.06, 5.2, 41.35], [-0.42, 7.13, 40.95], [0.86, 4.56, 40.95], [-2.35, 7.77, 40.55], [-0.42, 7.13, 38.8], [1.5, 6.49, 38.4], [-1.06, 5.2, 38.4], [-1.71, 9.7, 38.0], [1.5, 6.49, 36.24], [0.86, 4.56, 35.84], [-0.42, 7.13, 35.84], [0.22, 9.05, 35.44], [0.87, 4.57, 33.66], [-1.08, 5.21, 33.32], [1.51, 6.49, 33.32], [-0.45, 7.13, 32.9], [-1.08, 5.21, 31.12], [-0.45, 7.13, 30.78], [-1.71, 9.68, 30.33], [-2.38, 7.75, 30.26], [3.42, 5.84, 49.01], [-1.07, 11.62, 48.56], [2.78, 3.92, 49.06], [2.14, 8.41, 48.31], [-1.06, 11.62, 46.46], [-1.71, 9.69, 46.06], [3.43, 5.85, 45.96], [4.07, 7.77, 45.63], [-1.71, 9.69, 43.9], [2.79, 3.92, 43.5], [-1.06, 11.62, 43.5], [3.43, 5.84, 43.1], [2.79, 3.92, 41.35], [3.43, 5.84, 40.95], [-1.7, 9.7, 40.95], [1.5, 6.49, 40.55], [3.43, 5.84, 38.8], [-1.06, 11.62, 38.4], [2.79, 3.92, 38.4], [2.14, 8.41, 38.0], [-1.06, 11.62, 36.24], [-1.71, 9.7, 35.84], [3.43, 5.85, 35.84], [4.07, 7.77, 35.44], [-1.71, 9.69, 33.73], [2.81, 3.92, 33.32], [-1.05, 11.62, 33.47], [3.47, 5.84, 32.91], [2.82, 3.91, 31.11], [3.48, 5.83, 30.82], [2.14, 8.42, 30.87], [1.52, 6.48, 30.44], [-1.71, 3.27, 49.01], [0.22, 2.64, 48.56], [4.07, 7.77, 49.06], [-2.99, 5.84, 48.31], [0.22, 2.63, 46.46], [-0.42, 0.71, 46.06], [-1.71, 3.28, 45.96], [-1.06, 5.2, 45.63], [-0.42, 0.71, 43.9], [4.07, 7.77, 43.5], [0.22, 2.63, 43.5], [-1.71, 3.28, 43.1], [4.07, 7.77, 41.35], [-1.71, 3.28, 40.95], [-0.42, 0.71, 40.95], [-3.63, 3.92, 40.55], [-1.71, 3.28, 38.8], [0.22, 2.64, 38.4], [4.07, 7.77, 38.4], [-2.99, 5.84, 38.0], [0.22, 2.64, 36.24], [-0.42, 0.71, 35.84], [-1.7, 3.28, 35.84], [-1.06, 5.2, 35.44], [-0.42, 0.72, 33.72], [4.09, 7.77, 33.31], [0.23, 2.65, 33.41], [-1.7, 3.27, 32.91], [4.11, 7.76, 31.08], [-1.7, 3.28, 30.8], [-3.01, 5.82, 30.72], [-3.62, 3.9, 30.38], [-4.28, 8.41, 49.01], [-2.35, 7.77, 48.56], [-4.92, 6.48, 49.06], [0.86, 4.56, 48.31], [-2.35, 7.77, 46.46], [-2.99, 5.84, 46.06], [-4.27, 8.41, 45.96], [2.79, 3.92, 45.63], [-2.99, 5.84, 43.9], [-4.91, 6.49, 43.5], [-2.35, 7.77, 43.5], [-4.27, 8.41, 43.1], [-4.91, 6.49, 41.35], [-4.27, 8.41, 40.95], [-2.99, 5.85, 40.95], [0.22, 2.64, 40.55], [-4.27, 8.41, 38.8], [-2.35, 7.77, 38.4], [-4.91, 6.48, 38.4], [0.86, 4.56, 38.0], [-2.35, 7.77, 36.24], [-2.99, 5.84, 35.84], [-4.27, 8.41, 35.84], [2.79, 3.92, 35.44], [-3.0, 5.84, 33.7], [-4.93, 6.49, 33.3], [-2.36, 7.76, 33.42], [-4.27, 8.42, 32.92], [-4.93, 6.51, 31.1], [-4.28, 8.43, 30.84], [0.88, 4.6, 31.0], [0.23, 2.69, 30.3], [0.86, 10.97, 49.01], [-3.63, 3.92, 48.56], [0.22, 9.05, 49.06], [-0.42, 0.71, 48.31], [-3.63, 3.92, 46.46], [2.14, 8.41, 46.06], [0.86, 10.98, 45.96], [-4.91, 6.49, 45.63], [2.14, 8.41, 43.9], [0.22, 9.05, 43.5], [-3.63, 3.92, 43.5], [0.86, 10.98, 43.1], [0.22, 9.05, 41.35], [0.86, 10.98, 40.95], [2.15, 8.41, 40.95], [-1.06, 11.62, 40.55], [0.86, 10.98, 38.8], [-3.63, 3.92, 38.4], [0.22, 9.05, 38.4], [-0.42, 0.71, 38.0], [-3.63, 3.92, 36.24], [2.14, 8.41, 35.84], [0.86, 10.98, 35.84], [-4.91, 6.49, 35.44], [2.14, 8.41, 33.66], [0.2, 9.05, 33.3], [-3.64, 3.91, 33.36], [0.84, 10.98, 32.92], [0.17, 9.06, 31.08], [0.85, 10.99, 30.81], [-0.41, 0.73, 30.32], [-1.06, 11.63, 30.21]], "relaxed_positions_A": [[4.05, 5.57, 6.94], [-0.86, 8.78, 6.94], [6.34, 6.48, 7.91], [-3.14, 9.69, 7.91], [-4.03, 7.26, 8.49], [0.81, 4.05, 8.49], [4.04, 4.05, 10.18], [-0.83, 7.26, 10.18], [-0.01, 3.21, 10.97], [-3.2, 6.41, 10.97], [2.39, 2.39, 11.78], [0.81, 5.6, 11.78], [4.02, 5.6, 13.36], [-0.81, 8.81, 13.36], [0.0, 0.0, 14.18], [3.21, 3.21, 14.18], [-4.02, 7.23, 14.99], [0.81, 4.02, 14.99], [4.02, 4.02, 16.57], [-0.81, 7.23, 16.57], [0.0, 3.21, 17.38], [-3.21, 6.42, 17.38], [2.39, 2.39, 18.2], [0.81, 5.6, 18.2], [4.02, 5.6, 19.78], [-0.81, 8.81, 19.78], [0.0, 0.0, 20.59], [3.21, 3.21, 20.59], [-4.02, 7.23, 21.41], [0.81, 4.02, 21.41], [4.03, 4.02, 22.98], [-0.82, 7.23, 22.97], [0.0, 3.2, 23.81], [-3.21, 6.41, 23.8], [2.4, 2.38, 24.59], [0.82, 5.59, 24.6], [4.04, 5.57, 26.24], [-0.82, 8.77, 26.2], [-6.37, 6.37, 26.89], [-3.23, 9.57, 26.86], [-4.02, 7.27, 27.78], [0.88, 4.05, 27.74], [-2.36, 5.57, 6.94], [-0.86, 2.36, 6.94], [-0.08, 6.48, 7.91], [-3.14, 3.27, 7.91], [2.39, 7.26, 8.49], [0.81, 10.47, 8.49], [-2.38, 4.05, 10.18], [-0.83, 0.84, 10.18], [-0.01, 9.62, 10.97], [3.21, 6.41, 10.97], [2.39, 8.81, 11.78], [-5.6, 5.6, 11.78], [-2.39, 5.6, 13.36], [-0.81, 2.39, 13.36], [0.0, 6.42, 14.18], [3.21, 9.63, 14.18], [2.39, 7.23, 14.99], [0.81, 10.44, 14.99], [-2.39, 4.02, 16.57], [5.6, 7.23, 16.57], [0.0, 9.63, 17.38], [3.21, 6.42, 17.38], [2.39, 8.81, 18.2], [-5.6, 5.6, 18.2], [-2.39, 5.6, 19.78], [-0.81, 2.39, 19.78], [0.0, 6.42, 20.59], [3.21, 9.63, 20.59], [2.39, 7.23, 21.41], [0.81, 10.44, 21.41], [-2.39, 4.02, 22.98], [-0.81, 0.81, 22.98], [0.0, 9.62, 23.79], [3.21, 6.42, 23.81], [2.39, 8.8, 24.6], [-5.6, 5.58, 24.6], [-2.38, 5.56, 26.22], [-0.82, 2.36, 26.23], [0.05, 6.37, 26.89], [3.18, 9.58, 26.88], [2.34, 7.3, 27.75], [0.84, 10.48, 27.79], [-0.44, 7.14, 49.09], [1.49, 6.5, 48.64], [-1.08, 5.21, 49.14], [-1.72, 9.7, 48.38], [1.49, 6.5, 46.54], [0.85, 4.57, 46.13], [-0.43, 7.14, 46.03], [0.21, 9.06, 45.7], [0.85, 4.57, 43.97], [-1.07, 5.21, 43.57], [1.49, 6.5, 43.57], [-0.43, 7.14, 43.18], [-1.07, 5.21, 41.42], [-0.43, 7.14, 41.02], [0.85, 4.57, 41.02], [-2.36, 7.78, 40.62], [-0.43, 7.14, 38.87], [1.49, 6.5, 38.47], [-1.07, 5.21, 38.47], [-1.72, 9.71, 38.07], [1.49, 6.5, 36.32], [0.85, 4.57, 35.92], [-0.43, 7.14, 35.92], [0.21, 9.06, 35.52], [0.86, 4.58, 33.73], [-1.08, 5.22, 33.36], [1.5, 6.5, 33.26], [-0.46, 7.14, 32.95], [-1.09, 5.22, 31.15], [-0.46, 7.14, 30.79], [-1.73, 9.69, 30.34], [-2.39, 7.76, 30.32], [3.42, 5.85, 49.09], [-1.08, 11.63, 48.64], [2.77, 3.93, 49.14], [2.13, 8.42, 48.38], [-1.07, 11.63, 46.54], [-1.72, 9.7, 46.13], [3.42, 5.86, 46.03], [4.06, 7.78, 45.7], [-1.72, 9.71, 43.97], [2.78, 3.93, 43.57], [-1.07, 11.63, 43.57], [3.42, 5.86, 43.18], [2.78, 3.93, 41.42], [3.42, 5.86, 41.02], [-1.71, 9.71, 41.02], [1.49, 6.5, 40.62], [3.42, 5.86, 38.87], [-1.07, 11.63, 38.47], [2.78, 3.93, 38.47], [2.13, 8.42, 38.07], [-1.07, 11.63, 36.32], [-1.72, 9.71, 35.92], [3.42, 5.86, 35.92], [4.06, 7.78, 35.52], [-1.72, 9.7, 33.8], [2.8, 3.93, 33.37], [-1.06, 11.63, 33.52], [3.47, 5.85, 32.97], [2.82, 3.92, 31.17], [3.47, 5.84, 30.85], [2.13, 8.43, 30.91], [1.51, 6.5, 30.53], [-1.72, 3.29, 49.09], [0.21, 2.65, 48.64], [4.06, 7.78, 49.14], [-3.0, 5.85, 48.38], [0.21, 2.65, 46.54], [-0.43, 0.72, 46.13], [-1.72, 3.29, 46.03], [-1.07, 5.21, 45.7], [-0.43, 0.72, 43.97], [4.06, 7.78, 43.57], [0.21, 2.65, 43.57], [-1.72, 3.29, 43.18], [4.06, 7.78, 41.42], [-1.72, 3.29, 41.02], [-0.43, 0.72, 41.02], [-3.64, 3.93, 40.62], [-1.72, 3.29, 38.87], [0.21, 2.65, 38.47], [4.06, 7.78, 38.47], [-3.0, 5.86, 38.07], [0.21, 2.65, 36.32], [-0.43, 0.72, 35.92], [-1.71, 3.29, 35.92], [-1.07, 5.21, 35.52], [-0.42, 0.73, 33.8], [4.08, 7.78, 33.35], [0.22, 2.66, 33.43], [-1.7, 3.28, 32.96], [4.11, 7.77, 31.11], [-1.71, 3.29, 30.82], [-3.02, 5.84, 30.75], [-3.65, 3.92, 30.53], [-4.29, 8.42, 49.09], [-2.36, 7.78, 48.64], [-4.93, 6.49, 49.14], [0.85, 4.57, 48.38], [-2.36, 7.78, 46.54], [-3.0, 5.85, 46.13], [-4.28, 8.42, 46.03], [2.78, 3.93, 45.7], [-3.0, 5.86, 43.97], [-4.92, 6.5, 43.57], [-2.36, 7.78, 43.57], [-4.28, 8.42, 43.18], [-4.92, 6.5, 41.42], [-4.28, 8.42, 41.02], [-3.0, 5.86, 41.02], [0.21, 2.65, 40.62], [-4.28, 8.42, 38.87], [-2.36, 7.78, 38.47], [-4.92, 6.5, 38.47], [0.85, 4.57, 38.07], [-2.36, 7.78, 36.32], [-3.0, 5.86, 35.92], [-4.28, 8.42, 35.92], [2.78, 3.93, 35.52], [-3.01, 5.85, 33.76], [-4.93, 6.5, 33.36], [-2.37, 7.77, 33.43], [-4.28, 8.43, 32.98], [-4.95, 6.52, 31.16], [-4.29, 8.44, 30.87], [0.87, 4.61, 30.99], [0.23, 2.7, 30.35], [0.85, 10.99, 49.09], [-3.64, 3.93, 48.64], [0.21, 9.06, 49.14], [-0.43, 0.72, 48.38], [-3.64, 3.93, 46.54], [2.13, 8.42, 46.13], [0.85, 10.99, 46.03], [-4.92, 6.5, 45.7], [2.13, 8.42, 43.97], [0.21, 9.06, 43.57], [-3.64, 3.93, 43.57], [0.85, 10.99, 43.18], [0.21, 9.06, 41.42], [0.85, 10.99, 41.02], [2.14, 8.42, 41.02], [-1.07, 11.63, 40.62], [0.85, 10.99, 38.87], [-3.64, 3.93, 38.47], [0.21, 9.06, 38.47], [-0.43, 0.72, 38.07], [-3.64, 3.93, 36.32], [2.14, 8.42, 35.92], [0.85, 10.99, 35.92], [-4.92, 6.5, 35.52], [2.13, 8.42, 33.72], [0.19, 9.06, 33.35], [-3.65, 3.92, 33.32], [0.82, 11.0, 32.98], [0.16, 9.08, 31.13], [0.82, 11.01, 30.88], [-0.41, 0.73, 30.27], [-1.07, 11.63, 30.29]], "largest_force_eV_per_A": 0.038}, "notes_on_the_results": {"warnings": ["In r²SCAN's narrower gaps the two crystals' bands overlap, so charge that passes between them may make the offsets too small."]}, "run_times": ["structure search with the learned potential PET-MAD and D3 (244 atoms): 364 s on 16 vCPUs (AMD EPYC).", "r²SCAN+rVV10 potentials and edges of a bulk crystal in our DFT code, 2 runs (8 to 12 atoms): 4 to 9 s each on 16 vCPUs (AMD EPYC).", "HSE06 band edges of a bulk crystal in our DFT code, 2 runs (8 to 12 atoms): 4 to 16 s each on 16 vCPUs (AMD EPYC, Intel Xeon).", "r²SCAN+rVV10 relaxation of a slab in our DFT code, 3 runs (84 to 244 atoms): 160 to 1,345 s each on 16 vCPUs (Intel Xeon).", "r²SCAN+rVV10 single point of a slab in our DFT code (244 atoms): 742 s on 60 vCPUs (Intel Xeon).", "r²SCAN+rVV10 single point of a slab in our DFT code, 2 runs (84 to 160 atoms): 148 to 236 s each on 16 vCPUs (Intel Xeon)."]}